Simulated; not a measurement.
{"material": "P2₁/c Ca₃WO₆(001) on Pnma CuSbS₂(001)", "family": "junctions of semiconductors and insulators", "design": {"substrate": "CuSbS2", "film": "Ca3WO6", "fit": 1}, "method": "One abrupt interface between two stoichiometric slabs in vacuum, at 0 K, with the film strained to the substrate. Indices are on the axes of each space group's standard setting. Each crystal was relaxed beforehand in r²SCAN+rVV10 in VASP. The learned potential PET-MAD ranked its faces and endings, and with D3 chose the arrangement, and but for magnetic metals and some other magnets set the film's thinning and inner displacements and each slab's far face, which DFT holds as they are. r²SCAN+rVV10 in our DFT code (PAW, 480 eV, dipole correction) relaxed up to 6 Å on each side of the interface, and the same atoms of each slab alone, for up to three pairs of endings. The values are those of the pair with the highest work of separation less the cost of its two cuts, which is the potential's less what the bare slabs gain in DFT. Band edges are those of the unstrained bulk crystals in HSE06, plus any spin–orbit shift from r²SCAN in VASP, lined up by the atoms' potentials in each slab's middle, and followed to the interface along any field there.", "check_against_measurements": {"summary": "The valence offsets were compared with published measurements on 103 pairs, whatever face was measured, and the conduction offsets on 40, many of them derived from measured gaps. They were 0.91 and 0.93 eV off (root mean square). Half of the valence offsets were within 0.38 eV, but 19 missed by over 1 eV, and the worst by 3.9 eV. Sorted afterwards, those with a face that is said to be made neutral by a partly filled plane, or with a warning of a field, did no better than predicting no change, and those with a gap of over 6 eV were about 1.2 eV off. The work and the dipole are unchecked. About a fifth of the library was added after this comparison: most of its magnets, ordered alloys and semimetals, every crystal of over 24 atoms, and those with Pr, Nd or a noble gas.", "properties": {"valence offset": {"bar": "missed, with a mean error in a change of 0.92 eV, against a bar of 0.35 and 1.76 for predicting no change", "least_change_taken_as_resolved": "0.95 eV"}, "conduction offset": {"bar": "missed, with a mean error in a change of 0.70 eV, against a bar of 0.35 and 1.42 for predicting no change", "least_change_taken_as_resolved": "0.95 eV"}}}, "warnings": ["Nothing tests how far the two crystals would react in time, or whether this interface could be grown. Other faces, endings or oxygen contents can give very different values."], "substrate": {"formula": "CuSbS2", "space_group": "Pnma", "lattice_lengths_A": [6.042, 3.769, 14.415], "face": "(001)", "cells_in_the_ending": 1, "outer_planes_before_relaxing": "CuS, S at 1.2 Å, Sb at 1.7 Å", "on_the_relaxed_bare_face": "each element's outermost atom lies at a depth of 0.0 Å for S, 0.6 Å for Cu and 1.6 Å for Sb", "hse06_gap_eV": 1.64, "r2scan_rvv10_gap_without_spin_orbit_coupling_eV": 1.0, "spin_orbit_coupling_included": true, "bare_ionisation_energy_eV": 5.86, "bare_electron_affinity_eV": 4.22}, "film": {"formula": "Ca3WO6", "space_group": "P2_1/c", "lattice_lengths_A": [5.518, 5.811, 9.664], "face": "(001)", "cells_in_the_ending": 1, "outer_planes_before_relaxing": "Ca₂O, O at 0.4 Å, O₂ at 1.7 Å, CaW at 2.2 Å", "on_the_relaxed_bare_face": "each element's outermost atom lies at a depth of 0.0 Å for O, 0.4 Å for Ca and 2.0 Å for W", "note": "The lattice lengths are the unstrained crystal's, and the bare levels the strained film's.", "hse06_gap_eV": 4.62, "r2scan_rvv10_gap_without_spin_orbit_coupling_eV": 3.63, "spin_orbit_coupling_included": true, "bare_ionisation_energy_eV": 6.37, "bare_electron_affinity_eV": 1.75}, "fit": "2 cells of Ca₃WO₆(001) on 3 of CuSbS₂(001), with [010] along [100], in 68.3 Å² and 196 atoms; the film is strained by +4.0% and +2.5% in the plane and −1.8% along its normal", "values": {"valence_offset_eV": -1.83, "conduction_offset_eV": 1.15, "work_of_separation_J_per_m2": 0.83, "shortest_distance_across_A": 1.93, "interface_dipole_eV": -1.32, "alignment": "straddling (type I), with the lower conduction edge in CuSbS₂ and the higher valence edge in CuSbS₂"}, "standard_errors": {"work_of_separation_J_per_m2": 0.04, "valence_offset_eV": 0.77, "conduction_offset_eV": 0.77, "interface_dipole_eV": 0.39, "shortest_distance_across_A": 0.1}, "definitions": {"valence_offset_eV": "The film's valence edge less the substrate's.", "conduction_offset_eV": "The film's conduction edge less the substrate's.", "work_of_separation_J_per_m2": "The energy to part the interface into two relaxed slabs, with the film still strained.", "shortest_distance_across_A": "The shortest distance between an atom of the substrate and one of the film.", "interface_dipole_eV": "How far joining raises the film's levels against the substrate's, from where a common vacuum level puts them.", "standard_errors": "Rough allowances for tied endings, a field in a slab, charge in r²SCAN's bands or a semimetal's gap on the k-mesh. They aren't statistical, and leave out the method's own error."}, "search": ["the learned potential PET-MAD, with D3's dispersion, relaxed 64 placings of 4 pairs of endings, and has a work of separation of 0.91 J/m² for this one", "CuSbS₂ ends, before relaxing and in one cell of its face, in CuS, S at 1.2 Å, Sb at 1.7 Å", "Ca₃WO₆ ends, before relaxing and in one cell of its face, in Ca₂O, O at 0.4 Å, O₂ at 1.7 Å, CaW at 2.2 Å"], "other_endings": ["in the same DFT with CuSbS₂ ending in Sb, S at 0.5 Å, CuS at 1.6 Å, which ranks 0.08 J/m² behind: valence offset −3.37 eV, conduction offset −0.40 eV, dipole −2.11 eV and work of separation 0.75 J/m², with a bare ionisation energy of 5.10 eV for CuSbS₂ and O–Sb nearest across (its joined cell's furthest atom, of Sb, moved 0.67 Å)", "in the same DFT with CuSbS₂ ending in Sb, S at 0.5 Å, CuS at 1.6 Å and Ca₃WO₆ ending in O₂, CaW at 0.6 Å, O₂ at 1.1 Å, Ca₂O at 2.5 Å, which ranks 0.16 J/m² behind: valence offset −2.74 eV, conduction offset +0.24 eV, dipole −0.79 eV and work of separation 0.67 J/m², with a bare ionisation energy of 5.10 eV for CuSbS₂, a bare ionisation energy of 7.05 eV for Ca₃WO₆ and O–Sb nearest across (its joined cell's furthest atom, of O, moved 1.59 Å; less sure, for a rearranged joined cell)", "another pair of endings ties with the first, in this ranking or in the potential's alone, so its values could have come first"], "bonding": "shortest distance across 1.93 Å (O–Cu, the film's atom first); contacts within 1.17 times their covalent radii and 0.7 Å of both atoms' shortest: O–Cu 2.9 per nm² at 1.93–1.94 Å, Ca–S 4.4 per nm² at 2.89–3.18 Å, Ca–Cu 1.5 per nm² at 3.40 Å", "structure": {"cell_A": [[0.0, 6.042, 0.0], [-11.306, 0.0, 0.0], [0.0, 0.0, 60.48]], "symbols": "S Cu S Sb Sb S Cu S S Cu S Sb Sb S Cu S S Cu S Sb Sb S Cu S S Cu S Sb Sb S Cu S S Cu S Sb Sb S Cu S S Cu S Sb Sb S Cu S S Cu S Sb Sb S Cu S S Cu S Sb Sb S Cu S S Cu S Sb Sb S Cu S S Cu S Sb Sb S Cu S S Cu S Sb Sb S Cu S S Cu S Sb Sb S Cu S O O Ca W O O O Ca Ca O O O Ca W O O O Ca Ca O O O Ca W O O O Ca Ca O O O Ca W O O O Ca Ca O O O Ca W O O O Ca Ca O O O Ca W O O O Ca Ca O O O Ca W O O O Ca Ca O O O Ca W O O O Ca Ca O O O Ca W O O O Ca Ca O O O Ca W O O O Ca Ca O", "substrate_atoms": 96, "positions_from_the_learned_potential_A": [[-6.6, 2.34, 6.56], [-6.59, 4.45, 7.22], [-4.71, 5.47, 7.65], [-4.71, 1.81, 8.2], [-6.6, 4.44, 10.18], [-6.6, 0.79, 10.64], [-4.71, 1.51, 11.71], [-4.71, 3.78, 11.79], [-4.71, 0.76, 13.86], [-4.71, 4.53, 13.95], [-6.6, 3.77, 15.03], [-6.6, 1.37, 15.51], [-4.71, 4.67, 17.35], [-4.71, 2.27, 17.83], [-6.6, 1.52, 18.92], [-6.6, 5.28, 19.0], [-6.6, 2.26, 21.07], [-6.6, 4.54, 21.15], [-4.71, 5.29, 22.24], [-4.71, 1.65, 22.72], [-6.6, 4.39, 24.56], [-6.6, 0.75, 25.04], [-4.71, 1.51, 26.12], [-4.71, 3.78, 26.21], [-4.71, 0.76, 28.28], [-4.71, 4.53, 28.36], [-6.58, 3.78, 29.41], [-6.61, 1.4, 29.94], [-4.69, 4.59, 32.0], [-4.65, 2.27, 32.78], [-6.75, 1.67, 33.62], [-6.73, 5.4, 33.33], [-2.83, 2.34, 6.56], [-2.82, 4.45, 7.22], [-0.94, 5.47, 7.65], [-0.94, 1.81, 8.2], [-2.83, 4.44, 10.18], [-2.83, 0.79, 10.64], [-0.94, 1.51, 11.71], [-0.94, 3.78, 11.79], [-0.94, 0.76, 13.86], [-0.94, 4.53, 13.95], [-2.83, 3.77, 15.03], [-2.83, 1.37, 15.51], [-0.94, 4.67, 17.35], [-0.94, 2.27, 17.83], [-2.83, 1.52, 18.92], [-2.83, 5.28, 19.0], [-2.83, 2.26, 21.07], [-2.83, 4.54, 21.15], [-0.94, 5.29, 22.24], [-0.94, 1.65, 22.72], [-2.83, 4.39, 24.56], [-2.83, 0.75, 25.04], [-0.94, 1.51, 26.12], [-0.94, 3.78, 26.21], [-0.94, 0.76, 28.28], [-0.94, 4.53, 28.36], [-2.84, 3.78, 29.44], [-2.84, 1.4, 29.93], [-0.93, 4.79, 31.83], [-1.01, 2.42, 32.4], [-2.72, 1.66, 33.83], [-2.81, 5.39, 33.5], [-10.37, 2.34, 6.56], [-10.36, 4.45, 7.22], [-8.48, 5.47, 7.65], [-8.48, 1.81, 8.2], [-10.37, 4.44, 10.18], [-10.36, 0.79, 10.64], [-8.48, 1.51, 11.71], [-8.48, 3.78, 11.79], [-8.48, 0.76, 13.86], [-8.48, 4.53, 13.95], [-10.36, 3.77, 15.03], [-10.36, 1.37, 15.51], [-8.48, 4.67, 17.35], [-8.48, 2.27, 17.83], [-10.36, 1.52, 18.92], [-10.36, 5.28, 19.0], [-10.36, 2.26, 21.07], [-10.36, 4.54, 21.15], [-8.48, 5.29, 22.24], [-8.48, 1.65, 22.72], [-10.36, 4.39, 24.56], [-10.36, 0.75, 25.04], [-8.48, 1.51, 26.12], [-8.48, 3.78, 26.21], [-8.48, 0.76, 28.28], [-8.48, 4.53, 28.36], [-10.38, 3.8, 29.4], [-10.37, 1.41, 29.85], [-8.42, 4.85, 31.58], [-8.33, 2.47, 32.24], [-10.3, 1.53, 32.58], [-10.24, 5.44, 33.31], [-0.55, 5.85, 53.92], [-1.16, 3.28, 53.41], [-2.35, 1.24, 53.37], [-11.13, 4.47, 52.99], [-3.86, 5.59, 52.73], [-4.25, 2.96, 52.78], [-0.45, 4.87, 51.34], [-2.65, 4.01, 51.42], [-10.74, 1.17, 51.3], [-1.8, 1.67, 51.17], [-3.36, 5.85, 49.87], [-3.97, 2.5, 49.76], [-10.88, 4.48, 49.29], [-2.38, 1.41, 49.36], [-0.81, 0.38, 48.97], [-1.46, 3.05, 48.79], [-3.04, 1.08, 47.57], [-10.94, 1.79, 47.46], [-2.3, 4.81, 47.34], [-4.54, 4.1, 47.22], [-0.47, 0.03, 46.01], [-1.12, 3.4, 45.83], [-2.37, 1.42, 45.44], [-10.85, 4.44, 45.44], [-3.61, 5.48, 45.06], [-4.26, 2.82, 44.88], [-0.19, 4.78, 43.67], [-2.43, 4.07, 43.54], [-5.1, 1.05, 43.43], [-1.69, 1.76, 43.31], [-3.27, 5.83, 42.09], [-3.92, 2.46, 41.91], [-10.82, 4.44, 41.53], [-2.34, 1.42, 41.53], [-0.76, 0.38, 41.15], [-1.41, 3.05, 40.97], [-3.0, 1.06, 39.78], [-10.85, 1.79, 39.65], [-2.22, 4.8, 39.54], [-4.45, 4.11, 39.47], [-0.26, 0.13, 38.11], [-0.99, 3.39, 38.01], [-2.27, 1.39, 37.69], [-10.69, 4.42, 37.54], [-3.41, 5.44, 37.37], [-4.15, 2.78, 37.21], [-0.17, 4.81, 35.91], [-2.27, 3.96, 35.96], [-5.03, 1.04, 35.94], [-1.82, 1.77, 35.53], [-6.2, 5.85, 53.92], [-6.81, 3.28, 53.41], [-8.0, 1.24, 53.37], [-5.48, 4.47, 52.99], [-9.52, 5.59, 52.73], [-9.91, 2.96, 52.78], [-6.11, 4.87, 51.34], [-8.3, 4.01, 51.42], [-5.09, 1.17, 51.3], [-7.45, 1.67, 51.17], [-9.02, 5.85, 49.87], [-9.62, 2.5, 49.76], [-5.22, 4.48, 49.29], [-8.04, 1.41, 49.36], [-6.46, 0.38, 48.97], [-7.12, 3.05, 48.79], [-8.7, 1.08, 47.57], [-5.28, 1.79, 47.46], [-7.95, 4.81, 47.34], [-10.19, 4.1, 47.22], [-6.12, 0.03, 46.01], [-6.77, 3.4, 45.83], [-8.02, 1.42, 45.44], [-5.19, 4.44, 45.44], [-9.27, 5.48, 45.06], [-9.92, 2.82, 44.88], [-5.85, 4.78, 43.67], [-8.09, 4.07, 43.54], [-10.76, 1.05, 43.43], [-7.35, 1.76, 43.31], [-8.92, 5.83, 42.09], [-9.58, 2.46, 41.91], [-5.17, 4.44, 41.53], [-7.99, 1.42, 41.53], [-6.41, 0.38, 41.15], [-7.07, 3.05, 40.97], [-8.61, 1.09, 39.73], [-5.21, 1.79, 39.66], [-7.89, 4.82, 39.53], [-10.11, 4.13, 39.38], [-5.97, 0.09, 38.15], [-6.69, 3.47, 38.0], [-7.95, 1.39, 37.53], [-5.06, 4.44, 37.67], [-9.09, 5.41, 37.15], [-9.81, 2.8, 36.96], [-5.51, 4.78, 35.9], [-7.68, 3.99, 35.79], [-11.04, 1.06, 35.84], [-7.07, 1.84, 35.53]], "relaxed_positions_A": [[-6.6, 2.34, 6.56], [-6.59, 4.45, 7.22], [-4.71, 5.47, 7.65], [-4.71, 1.81, 8.2], [-6.6, 4.44, 10.18], [-6.6, 0.79, 10.64], [-4.71, 1.51, 11.71], [-4.71, 3.78, 11.79], [-4.71, 0.76, 13.86], [-4.71, 4.53, 13.95], [-6.6, 3.77, 15.03], [-6.6, 1.37, 15.51], [-4.71, 4.67, 17.35], [-4.71, 2.27, 17.83], [-6.6, 1.52, 18.92], [-6.6, 5.28, 19.0], [-6.6, 2.26, 21.07], [-6.6, 4.54, 21.15], [-4.71, 5.29, 22.24], [-4.71, 1.65, 22.72], [-6.6, 4.39, 24.56], [-6.6, 0.75, 25.04], [-4.71, 1.51, 26.12], [-4.71, 3.78, 26.21], [-4.71, 0.76, 28.28], [-4.71, 4.53, 28.36], [-6.58, 3.78, 29.43], [-6.61, 1.4, 29.95], [-4.7, 4.54, 32.06], [-4.64, 2.25, 32.87], [-6.81, 1.62, 33.67], [-6.76, 5.37, 33.37], [-2.83, 2.34, 6.56], [-2.82, 4.45, 7.22], [-0.94, 5.47, 7.65], [-0.94, 1.81, 8.2], [-2.83, 4.44, 10.18], [-2.83, 0.79, 10.64], [-0.94, 1.51, 11.71], [-0.94, 3.78, 11.79], [-0.94, 0.76, 13.86], [-0.94, 4.53, 13.95], [-2.83, 3.77, 15.03], [-2.83, 1.37, 15.51], [-0.94, 4.67, 17.35], [-0.94, 2.27, 17.83], [-2.83, 1.52, 18.92], [-2.83, 5.28, 19.0], [-2.83, 2.26, 21.07], [-2.83, 4.54, 21.15], [-0.94, 5.29, 22.24], [-0.94, 1.65, 22.72], [-2.83, 4.39, 24.56], [-2.83, 0.75, 25.04], [-0.94, 1.51, 26.12], [-0.94, 3.78, 26.21], [-0.94, 0.76, 28.28], [-0.94, 4.53, 28.36], [-2.83, 3.79, 29.45], [-2.84, 1.4, 29.93], [-0.95, 4.73, 31.83], [-1.02, 2.36, 32.35], [-2.68, 1.59, 33.88], [-2.78, 5.35, 33.53], [-10.37, 2.34, 6.56], [-10.36, 4.45, 7.22], [-8.48, 5.47, 7.65], [-8.48, 1.81, 8.2], [-10.37, 4.44, 10.18], [-10.36, 0.79, 10.64], [-8.48, 1.51, 11.71], [-8.48, 3.78, 11.79], [-8.48, 0.76, 13.86], [-8.48, 4.53, 13.95], [-10.36, 3.77, 15.03], [-10.36, 1.37, 15.51], [-8.48, 4.67, 17.35], [-8.48, 2.27, 17.83], [-10.36, 1.52, 18.92], [-10.36, 5.28, 19.0], [-10.36, 2.26, 21.07], [-10.36, 4.54, 21.15], [-8.48, 5.29, 22.24], [-8.48, 1.65, 22.72], [-10.36, 4.39, 24.56], [-10.36, 0.75, 25.04], [-8.48, 1.51, 26.12], [-8.48, 3.78, 26.21], [-8.48, 0.76, 28.28], [-8.48, 4.53, 28.36], [-10.37, 3.79, 29.4], [-10.37, 1.41, 29.87], [-8.44, 4.8, 31.61], [-8.35, 2.41, 32.22], [-10.31, 1.47, 32.6], [-10.26, 5.38, 33.33], [-0.54, 5.86, 53.96], [-1.15, 3.29, 53.45], [-2.33, 1.25, 53.41], [-11.12, 4.48, 53.03], [-3.85, 5.59, 52.77], [-4.24, 2.97, 52.82], [-0.44, 4.88, 51.38], [-2.63, 4.02, 51.46], [-10.73, 1.17, 51.34], [-1.79, 1.68, 51.21], [-3.35, 5.86, 49.9], [-3.95, 2.51, 49.8], [-10.86, 4.48, 49.33], [-2.37, 1.42, 49.4], [-0.8, 0.39, 49.01], [-1.45, 3.05, 48.83], [-3.03, 1.09, 47.61], [-10.92, 1.8, 47.49], [-2.29, 4.82, 47.38], [-4.53, 4.11, 47.26], [-0.45, 0.03, 46.04], [-1.11, 3.41, 45.86], [-2.35, 1.43, 45.48], [-10.83, 4.45, 45.48], [-3.6, 5.49, 45.09], [-4.25, 2.82, 44.92], [-0.18, 4.79, 43.7], [-2.42, 4.08, 43.58], [-5.09, 1.06, 43.47], [-1.68, 1.77, 43.35], [-3.25, 5.84, 42.13], [-3.91, 2.46, 41.95], [-10.81, 4.45, 41.57], [-2.33, 1.43, 41.57], [-0.75, 0.39, 41.19], [-1.4, 3.05, 41.01], [-2.98, 1.08, 39.81], [-10.84, 1.8, 39.7], [-2.21, 4.81, 39.57], [-4.44, 4.12, 39.5], [-0.26, 0.12, 38.16], [-0.98, 3.39, 38.05], [-2.27, 1.4, 37.73], [-10.69, 4.42, 37.58], [-3.41, 5.44, 37.4], [-4.14, 2.79, 37.22], [-0.17, 4.82, 35.94], [-2.26, 3.95, 36.0], [-5.04, 1.05, 35.98], [-1.77, 1.78, 35.57], [-6.19, 5.86, 53.96], [-6.8, 3.29, 53.45], [-7.99, 1.25, 53.41], [-5.47, 4.48, 53.03], [-9.5, 5.59, 52.77], [-9.89, 2.97, 52.82], [-6.09, 4.88, 51.38], [-8.29, 4.02, 51.46], [-5.08, 1.17, 51.34], [-7.44, 1.68, 51.21], [-9.0, 5.86, 49.9], [-9.61, 2.51, 49.8], [-5.21, 4.48, 49.33], [-8.02, 1.42, 49.4], [-6.45, 0.39, 49.01], [-7.1, 3.05, 48.83], [-8.68, 1.09, 47.61], [-5.27, 1.8, 47.49], [-7.94, 4.82, 47.38], [-10.18, 4.11, 47.26], [-6.11, 0.03, 46.04], [-6.76, 3.41, 45.86], [-8.01, 1.43, 45.48], [-5.18, 4.45, 45.48], [-9.25, 5.49, 45.09], [-9.9, 2.82, 44.92], [-5.83, 4.79, 43.7], [-8.07, 4.08, 43.58], [-10.74, 1.06, 43.47], [-7.33, 1.77, 43.35], [-8.91, 5.84, 42.13], [-9.56, 2.46, 41.95], [-5.16, 4.45, 41.57], [-7.98, 1.43, 41.57], [-6.4, 0.39, 41.19], [-7.05, 3.05, 41.01], [-8.6, 1.1, 39.77], [-5.2, 1.8, 39.71], [-7.88, 4.83, 39.57], [-10.1, 4.13, 39.41], [-5.98, 0.09, 38.2], [-6.69, 3.47, 38.04], [-7.94, 1.4, 37.58], [-5.06, 4.44, 37.71], [-9.09, 5.43, 37.17], [-9.79, 2.82, 36.98], [-5.52, 4.8, 35.94], [-7.69, 3.98, 35.84], [-11.01, 1.05, 35.9], [-7.06, 1.85, 35.58]], "largest_force_eV_per_A": 0.052}, "notes_on_the_results": {"warnings": ["In the slab of Ca₃WO₆, the elements' potentials have shifted from the bulk's by amounts that differ by 0.34 eV, and their mean places its edges."]}, "run_times": ["structure search with the learned potential PET-MAD and D3 (196 atoms): 553 s on 16 vCPUs (AMD EPYC).", "r²SCAN+rVV10 potentials and edges of a bulk crystal in our DFT code, 2 runs (16 to 20 atoms): 7 to 10 s each on 16 vCPUs (AMD EPYC, Intel Xeon).", "HSE06 band edges of a bulk crystal in our DFT code (16 atoms): 11 s on 16 vCPUs (AMD EPYC).", "HSE06 band edges of a bulk crystal in our DFT code (20 atoms): 14 s on 60 vCPUs (Intel Xeon).", "r²SCAN+rVV10 relaxation of a slab in our DFT code, 7 runs (96 to 196 atoms): 136 to 2,169 s each on 16 vCPUs (Intel Xeon).", "r²SCAN+rVV10 single point of a slab in our DFT code, 7 runs (96 to 196 atoms): 82 to 571 s each on 16 vCPUs (AMD EPYC, Intel Xeon)."]}